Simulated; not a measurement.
{"material": "Fd-3m PrMg₂(110) on I-42d CuAlTe₂(110)", "family": "metals on semiconductors and insulators", "design": {"substrate": "CuAlTe2", "film": "PrMg2", "fit": 1}, "method": "One abrupt interface between two stoichiometric slabs in vacuum, at 0 K, with the film strained to the substrate. Indices are on the axes of each space group's standard setting. Each crystal was relaxed beforehand in r²SCAN+rVV10 in VASP. The learned potential PET-MAD ranked its faces and endings, and with D3 chose the arrangement, and but for magnetic metals and some other magnets set the film's thinning and inner displacements and each slab's far face, which DFT holds as they are. r²SCAN+rVV10 in our DFT code (PAW, 480 eV, dipole correction) relaxed up to 6 Å on each side of the interface, and the same atoms of each slab alone, for up to three pairs of endings. The values are those of the pair with the highest work of separation less the cost of its two cuts, which is the potential's less what the bare slabs gain in DFT. Band edges are those of the unstrained bulk crystals in HSE06, plus any spin–orbit shift from r²SCAN in VASP, lined up by the atoms' potentials in each slab's middle, and followed to the interface along any field there.", "check_against_measurements": {"summary": "The barriers were compared with published measurements on 249 pairs, whatever face was measured and with a pair's two barriers related by its measured gap, and were 0.45 eV off for electrons and 0.53 for holes (root mean square), with the largest misses on wide gaps. Their differences between two substrates under one metal beat predicting none, though for electrons only narrowly without the gaps of over 5 eV, but those between two metals on one substrate didn't: they were 0.44 eV off against 0.38, though 70% of those measured at 0.2 eV or more had the right sign. The works were compared with those of 62 pairs, mostly from liquid drops on ceramics or glass and then raised by 28% (the median by which the solid metals' calculated surface energies exceed their liquids' measured surface tensions), and were 0.76 J/m² too high on average, most of all on nitrides, SiC and diamond, and their differences were worse than predicting none (1.04 against 0.54 J/m²). The dipole is unchecked. Where two metals' barriers were calculated to differ by 0.65 eV or more, the measured difference was typically a third of that, so a ranking of metals is the calculation's, and may not hold in real contacts. The 25 electron barriers that were calculated at 0.6 eV or less, with 1.5 eV or more for holes, were 0.5 eV too low on average. About a fifth of the library was added after this comparison: most of its magnets, ordered alloys and semimetals, every crystal of over 24 atoms, and those with Pr, Nd or a noble gas. Eleven electron barriers with those metals, seven of them Cr's, were then 0.77 eV off, or 0.43 without Cr on BN, which was 2.2 eV too low. Three more were stopped unfinished.", "properties": {"electron barrier": {"bar": "missed, with an error in a change of substrate of 0.63 eV, against a bar of 0.40 and 1.31 for predicting no change", "least_change_taken_as_resolved": "0.65 eV"}, "hole barrier": {"bar": "missed, with an error in a change of substrate of 0.80 eV, against a bar of 0.40 and 1.71 for predicting no change", "least_change_taken_as_resolved": "0.8 eV"}}, "failed": {"a barrier's change between two metals on one substrate": "an error of 0.44 eV, against a bar of 0.40 and 0.38 for predicting no change", "work of separation": "an error in a change of 1.04 J/m², against a bar of 0.45 and 0.54 for predicting no change"}}, "known_limit": "Against measurements of liquid metals on crystals with a gap, this method's works of separation did worse than predicting no change. They are those of ideal, clean faces, and can be many times the measured ones, above all on diamond, SiC and nitrides. Our DFT code often warns that a k-mesh, which is shifted off Γ, lacks the crystal's symmetry. For 107 bulk crystals with that warning, the HSE06 gaps were within 0.1 eV of VASP's. Its effect on the slabs is untested.", "warnings": ["The 4f electrons of Pr are held in the core, as for a trivalent atom, by pslibrary's PAW files with an added f projector that was set by agreement with VASP.", "Nothing tests how far the two crystals would react in time, or whether this interface could be grown. Other faces, endings or oxygen contents can give very different values."], "caution": "Some of these results are doubtful; see the notes after them.", "substrate": {"formula": "CuAlTe2", "space_group": "I-42d", "lattice_lengths_A": [6.017, 6.017, 11.96], "face": "(110)", "cells_in_the_ending": 1, "outer_planes_before_relaxing": "CuAlTe₂, CuAlTe₂ at 2.2 Å", "on_the_relaxed_bare_face": "each element's outermost atom lies at a depth of 0.0 Å for Te, 1.0 Å for Cu and 1.1 Å for Al", "hse06_gap_eV": 2.11, "r2scan_rvv10_gap_without_spin_orbit_coupling_eV": 1.69, "spin_orbit_coupling_included": true, "bare_ionisation_energy_eV": 5.32, "bare_electron_affinity_eV": 3.21}, "film": {"formula": "PrMg2", "space_group": "Fd-3m", "lattice_lengths_A": [8.689, 8.689, 8.689], "face": "(110)", "cells_in_the_ending": 1, "outer_planes_before_relaxing": "Pr₂Mg₂, Mg₂ at 1.5 Å", "on_the_relaxed_bare_face": "each element's outermost atom lies at a depth of 0.0 Å for Mg and 0.1 Å for Pr", "note": "The lattice lengths are the unstrained crystal's, and the bare levels the strained film's.", "bare_work_function_eV": 3.28}, "fit": "2 cells of PrMg₂(110) on 2 of CuAlTe₂(110), with [001] along [1-10], in 101.8 Å² and 120 atoms; the film is strained by −2.1% and −2.7% in the plane and +1.9% along its normal", "values": {"electron_barrier_eV": 1.07, "hole_barrier_eV": 1.04, "work_of_separation_J_per_m2": 1.71, "shortest_distance_across_A": 2.55, "interface_dipole_eV": -1.0}, "standard_errors": {}, "definitions": {"electron_barrier_eV": "The substrate's conduction edge less the Fermi level.", "hole_barrier_eV": "The Fermi level less the substrate's valence edge.", "work_of_separation_J_per_m2": "The energy to part the interface into two relaxed slabs, with the film still strained.", "shortest_distance_across_A": "The shortest distance between an atom of the substrate and one of the film.", "interface_dipole_eV": "How far joining raises the film's levels against the substrate's, from where a common vacuum level puts them."}, "search": ["the learned potential PET-MAD, with D3's dispersion, relaxed 32 placings of 3 pairs of endings, and has a work of separation of 1.74 J/m² for this one", "CuAlTe₂ ends, before relaxing and in one cell of its face, in CuAlTe₂, CuAlTe₂ at 2.2 Å", "PrMg₂ ends, before relaxing and in one cell of its face, in Pr₂Mg₂, Mg₂ at 1.5 Å", "the potential has no spin, and was given La in place of Pr"], "other_endings": ["in the same DFT with PrMg₂ ending in Mg, Pr₂Mg₂ at 1.5 Å (the cut goes through a plane of Mg₂, and leaves it partly filled, with Mg), which ranks 0.21 J/m² behind: electron barrier 1.22 eV, hole barrier 0.89 eV, dipole −0.82 eV and work of separation 1.50 J/m², with a bare work function of 3.61 eV for PrMg₂ and Mg–Cu nearest across (its joined cell's furthest atom, of Cu, moved 1.62 Å; less sure, for a rearranged joined cell and the start of a reaction or of mixing)", "in the same DFT with PrMg₂ ending in Mg₂, Pr₂Mg₂ at 1.5 Å, which ranks 0.39 J/m² behind: electron barrier 0.97 eV, hole barrier 1.14 eV, dipole −0.52 eV and work of separation 1.31 J/m², with a bare work function of 3.66 eV for PrMg₂ and Mg–Cu nearest across (its joined cell's furthest atom, of Al, moved 2.50 Å; less sure, for a rearranged joined cell and the start of a reaction or of mixing)"], "bonding": "shortest distance across 2.55 Å (Mg–Cu, the film's atom first); contacts within 1.17 times their covalent radii and 0.7 Å of both atoms' shortest: Mg–Cu 4.9 per nm² at 2.55–3.00 Å, Mg–Al 4.9 per nm² at 2.71–3.02 Å, Mg–Te 4.9 per nm² at 2.90–3.17 Å, Pr–Cu 2.9 per nm² at 3.08–3.39 Å, Pr–Al 2.0 per nm² at 3.08–3.39 Å, Pr–Te 9.8 per nm² at 3.12–3.62 Å", "structure": {"cell_A": [[4.933, 6.934, 0.0], [-9.745, 6.934, 0.0], [0.0, 0.0, 43.2]], "symbols": "Te Cu Al Te Te Cu Al Te Te Cu Al Te Te Cu Al Te Te Cu Al Te Te Cu Al Te Te Cu Al Te Te Cu Al Te Te Cu Al Te Te Cu Al Te Te Cu Al Te Te Cu Al Te Te Cu Al Te Te Cu Al Te Te Cu Al Te Te Cu Al Te Te Cu Al Te Te Cu Al Te Mg Mg Pr Pr Mg Mg Mg Mg Pr Pr Mg Mg Mg Mg Pr Pr Mg Mg Mg Mg Pr Pr Mg Mg Mg Mg Pr Pr Mg Mg Mg Mg Pr Pr Mg Mg Mg Mg Pr Pr Mg Mg Mg Mg Pr Pr Mg Mg", "substrate_atoms": 72, "positions_from_the_learned_potential_A": [[2.34, 6.09, 6.86], [-2.81, 7.24, 7.56], [1.87, 3.65, 7.66], [-0.09, 2.57, 6.52], [-1.19, 6.0, 9.04], [-0.84, 3.4, 8.82], [1.24, 7.01, 9.03], [-5.91, 9.62, 9.05], [0.06, 2.6, 11.12], [-7.25, 10.41, 11.1], [-2.42, 6.9, 11.16], [2.44, 6.05, 11.19], [-6.08, 9.5, 13.24], [1.26, 6.93, 13.27], [-1.2, 3.47, 13.27], [-1.17, 6.1, 13.31], [2.5, 6.1, 15.36], [-2.41, 6.93, 15.4], [-7.28, 10.4, 15.4], [-0.01, 2.57, 15.44], [-1.21, 6.04, 17.49], [-1.2, 3.47, 17.53], [1.26, 6.93, 17.53], [-6.04, 9.56, 17.57], [-0.1, 2.62, 19.69], [2.25, 3.52, 19.47], [-2.44, 6.96, 19.58], [2.49, 6.05, 19.7], [-6.03, 9.69, 21.45], [1.47, 6.86, 21.91], [-1.37, 3.49, 21.94], [-1.02, 6.14, 21.63], [2.14, 5.71, 24.15], [-8.15, 6.79, 24.77], [-6.77, 8.59, 23.66], [0.21, 2.21, 23.62], [-5.0, 6.09, 6.86], [-0.4, 0.31, 7.56], [-0.53, 10.58, 7.66], [-2.5, 9.5, 6.52], [-3.59, 12.93, 9.04], [-3.25, 10.33, 8.82], [-6.09, 7.01, 9.03], [-3.5, 2.68, 9.05], [-2.35, 9.53, 11.12], [-4.85, 3.47, 11.1], [-4.82, 13.83, 11.16], [-4.9, 6.05, 11.19], [1.26, 9.5, 13.24], [-6.08, 6.93, 13.27], [-3.61, 10.4, 13.27], [-8.51, 6.1, 13.31], [-4.84, 6.1, 15.36], [-9.75, 6.93, 15.4], [0.06, 10.4, 15.4], [-2.41, 9.5, 15.44], [-3.62, 12.97, 17.49], [-3.61, 10.4, 17.53], [-6.08, 6.93, 17.53], [-3.63, 2.63, 17.57], [-2.25, 9.55, 19.51], [-4.77, 3.45, 19.73], [-9.71, 6.93, 19.7], [-4.89, 6.03, 19.72], [1.13, 9.38, 21.92], [-6.17, 7.1, 21.72], [-3.5, 10.29, 21.64], [-3.61, 12.9, 21.92], [-4.88, 5.94, 23.67], [-2.26, 5.42, 23.66], [-3.32, 3.42, 24.54], [-2.79, 9.29, 23.94], [-3.2, 3.47, 36.68], [-3.28, 8.5, 36.68], [-1.43, 5.95, 35.15], [-5.05, 6.04, 35.15], [-3.22, 11.19, 35.17], [-0.78, 9.46, 35.16], [-3.24, 8.58, 33.6], [-3.24, 3.41, 33.6], [-1.39, 11.17, 32.04], [-0.16, 7.76, 32.04], [-3.24, 6.0, 32.03], [-5.68, 7.73, 32.03], [-3.25, 3.38, 30.47], [-3.21, 8.59, 30.49], [-1.37, 5.97, 28.84], [-5.01, 6.03, 28.95], [-3.21, 11.2, 28.93], [-0.77, 9.46, 28.94], [-3.18, 8.64, 27.39], [-3.29, 3.37, 27.35], [-1.34, 11.33, 26.01], [-0.15, 7.73, 24.74], [-3.13, 6.04, 26.01], [-5.63, 7.74, 25.99], [-8.07, 6.94, 36.68], [1.59, 5.04, 36.68], [-6.3, 9.41, 35.15], [-0.18, 2.57, 35.15], [1.66, 7.72, 35.17], [4.1, 6.0, 35.16], [1.64, 5.11, 33.6], [-8.11, 6.88, 33.6], [3.48, 7.7, 32.04], [-5.03, 11.23, 32.04], [1.63, 2.53, 32.03], [-0.81, 4.26, 32.03], [-8.14, 6.87, 30.47], [1.64, 5.14, 30.47], [-6.26, 9.49, 28.93], [-0.2, 2.62, 28.82], [1.66, 7.73, 28.92], [4.09, 5.98, 28.9], [1.65, 5.22, 27.26], [-8.14, 6.84, 27.38], [-1.31, 0.93, 26.07], [-5.04, 11.2, 25.13], [1.77, 2.56, 26.03], [-0.76, 4.32, 25.61]], "relaxed_positions_A": [[2.34, 6.09, 6.86], [-2.81, 7.24, 7.56], [1.87, 3.65, 7.66], [-0.09, 2.57, 6.52], [-1.19, 6.0, 9.04], [-0.84, 3.4, 8.82], [1.24, 7.01, 9.03], [-5.91, 9.62, 9.05], [0.06, 2.6, 11.12], [-7.25, 10.41, 11.1], [-2.42, 6.9, 11.16], [2.44, 6.05, 11.19], [-6.08, 9.5, 13.24], [1.26, 6.93, 13.27], [-1.2, 3.47, 13.27], [-1.17, 6.1, 13.31], [2.5, 6.1, 15.36], [-2.41, 6.93, 15.4], [-7.28, 10.4, 15.4], [-0.01, 2.57, 15.44], [-1.21, 6.04, 17.49], [-1.2, 3.47, 17.53], [1.26, 6.93, 17.53], [-6.04, 9.56, 17.57], [-0.09, 2.65, 19.68], [2.29, 3.51, 19.51], [-2.42, 6.98, 19.61], [2.48, 6.05, 19.71], [-6.06, 9.72, 21.55], [1.47, 6.87, 21.93], [-1.37, 3.48, 21.96], [-1.02, 6.14, 21.66], [2.11, 5.67, 24.19], [-8.26, 6.79, 24.93], [-6.81, 8.32, 23.64], [0.19, 2.17, 23.62], [-5.0, 6.09, 6.86], [-0.4, 0.31, 7.56], [-0.53, 10.58, 7.66], [-2.5, 9.5, 6.52], [-3.59, 12.93, 9.04], [-3.25, 10.33, 8.82], [-6.09, 7.01, 9.03], [-3.5, 2.68, 9.05], [-2.35, 9.53, 11.12], [-4.85, 3.47, 11.1], [-4.82, 13.83, 11.16], [-4.9, 6.05, 11.19], [1.26, 9.5, 13.24], [-6.08, 6.93, 13.27], [-3.61, 10.4, 13.27], [-8.51, 6.1, 13.31], [-4.84, 6.1, 15.36], [-9.75, 6.93, 15.4], [0.06, 10.4, 15.4], [-2.41, 9.5, 15.44], [-3.62, 12.97, 17.49], [-3.61, 10.4, 17.53], [-6.08, 6.93, 17.53], [-3.63, 2.63, 17.57], [-2.28, 9.57, 19.53], [-4.78, 3.41, 19.75], [-9.71, 6.96, 19.69], [-4.86, 5.99, 19.67], [1.13, 9.4, 21.96], [-6.13, 7.09, 21.6], [-3.52, 10.32, 21.67], [-3.58, 12.95, 21.88], [-4.86, 6.03, 23.65], [-2.32, 5.33, 23.64], [-3.34, 3.37, 24.64], [-2.75, 9.39, 23.99], [-3.19, 3.46, 36.71], [-3.27, 8.49, 36.71], [-1.42, 5.93, 35.18], [-5.04, 6.02, 35.18], [-3.2, 11.18, 35.2], [-0.77, 9.45, 35.19], [-3.23, 8.56, 33.63], [-3.23, 3.4, 33.63], [-1.38, 11.15, 32.08], [-0.15, 7.75, 32.08], [-3.23, 5.98, 32.07], [-5.67, 7.72, 32.06], [-3.23, 3.39, 30.5], [-3.2, 8.58, 30.5], [-1.34, 6.02, 28.82], [-5.0, 6.03, 28.99], [-3.21, 11.19, 28.96], [-0.76, 9.47, 28.96], [-3.17, 8.68, 27.4], [-3.25, 3.37, 27.4], [-1.31, 11.38, 26.04], [-0.14, 7.75, 24.78], [-3.1, 6.06, 25.98], [-5.63, 7.76, 26.02], [-8.06, 6.93, 36.71], [1.61, 5.02, 36.71], [-6.29, 9.4, 35.18], [-0.17, 2.56, 35.18], [1.67, 7.71, 35.2], [4.11, 5.98, 35.19], [1.65, 5.1, 33.63], [-8.1, 6.86, 33.63], [3.49, 7.69, 32.08], [-5.02, 11.22, 32.08], [1.65, 2.52, 32.07], [-0.79, 4.25, 32.06], [-8.13, 6.86, 30.52], [1.65, 5.13, 30.5], [-6.25, 9.48, 28.91], [-0.16, 2.63, 28.91], [1.68, 7.73, 28.96], [4.1, 5.98, 28.94], [1.68, 5.21, 27.29], [-8.13, 6.85, 27.48], [-1.34, 0.9, 26.08], [-5.05, 11.19, 25.2], [1.78, 2.55, 26.01], [-0.76, 4.32, 25.56]], "largest_force_eV_per_A": 0.058}, "notes_on_the_results": {"warnings": ["The joined cell has rearranged, moving an atom of Al in CuAlTe₂ by 2.2 Å, and another search could end elsewhere.", "The crystals have begun to react or mix, and the values include that. These atoms have lost at least half of their shortest bonds to their own crystal, and are bonded to the other: 1 Te of CuAlTe₂ (from Cu to Pr) and 1 Te of CuAlTe₂ (from Al to Pr)."]}, "run_times": ["structure search with the learned potential PET-MAD and D3 (120 atoms): 323 s on 16 vCPUs (AMD EPYC).", "r²SCAN+rVV10 potentials and edges of a bulk crystal in our DFT code (8 atoms): 8 s on 16 vCPUs (AMD EPYC).", "HSE06 band edges of a bulk crystal in our DFT code (8 atoms): 17 s on 16 vCPUs (AMD EPYC).", "r²SCAN+rVV10 relaxation of a slab in our DFT code, 7 runs (48 to 120 atoms): 33 to 327 s each on 16 vCPUs (AMD EPYC).", "r²SCAN+rVV10 single point of a slab in our DFT code, 7 runs (48 to 120 atoms): 37 to 411 s each on 16 vCPUs (AMD EPYC, Intel Xeon)."]}